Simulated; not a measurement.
{"formula": "Lu2Ge2O7", "space_group": "Fd-3m", "property": "Raman spectrum", "method": {"name": "harmonic modes at Γ, from force constants, Born charges and Raman tensors by perturbation theory in r²SCAN, with Placzek's formula for a powder's areas at 532 nm and 300 K, off resonance", "program": "The DFT code, with our own scripts for the modes, their symmetries and their areas", "known_error": "In our tests on 40 insulators, half of 110 measured Raman lines were met within 1.4%, and nine in ten within 7%; the line of largest area was the one that is measured strongest in 8 of 10 crystals (whose spectra we took from memory), and no efficiency was set against a measured one."}, "notes": ["Strongest means of largest area. Widths aren't calculated, and a narrow line may stand taller.", "Only a few kinds of bond are examined in naming a mode's motion, so it may also stretch others.", "The remaining notes are on the crystal's structure and ground state.", "The gap in r²SCAN is typically 20 to 30% too narrow, by our tests."], "structure": {"origin_choice": 2, "cell": {"a": 9.815}, "sites": [["Lu", "16c", 0, 0, 0], ["Ge", "16d", 0.5, 0.5, 0.5], ["O", "8a", 0.125, 0.125, 0.125], ["O", "48f", 0.4218, 0.125, 0.125]], "relaxed_in": "r²SCAN", "starting_structure": "a guess, made by putting other elements into another crystal's structure, and relaxing or resizing it with learned potentials"}, "values": {"lines_allowed_by_symmetry": 6, "strongest_line_cm-1": 570, "strongest_line_percent_of_area": 43, "strongest_line_efficiency_1e-9_per_cm_per_sr": 63, "total_efficiency_1e-9_per_cm_per_sr": 150, "lines": [{"frequency_cm-1": 351, "symmetry": "T2g", "area_percent_of_strongest": 62, "kinetic_energy_and_motion": "O 100%"}, {"frequency_cm-1": 397, "symmetry": "Eg", "area_percent_of_strongest": 3, "kinetic_energy_and_motion": "O 100%"}, {"frequency_cm-1": 495, "symmetry": "T2g", "area_percent_of_strongest": 33, "kinetic_energy_and_motion": "O 100%"}, {"frequency_cm-1": 570, "symmetry": "A1g", "area_percent_of_strongest": 100, "kinetic_energy_and_motion": "O 100%"}, {"frequency_cm-1": 613, "symmetry": "T2g", "area_percent_of_strongest": 24, "kinetic_energy_and_motion": "O 100%"}, {"frequency_cm-1": 783, "symmetry": "T2g", "area_percent_of_strongest": 11, "kinetic_energy_and_motion": "O 100%; stretches Ge–O"}], "optical_modes_by_where_symmetry_allows_them": {"Raman": "A1g + Eg + 4T2g", "infrared": "7T1u", "neither Raman nor infrared": "3A2u + 3Eu + 2T1g + 4T2u"}, "mean_electronic_permittivity": 4.1}, "ground_state": {"method": "r²SCAN", "program": "dft", "energy_above_hull_meV_per_atom": 0, "magnetic_order": "none"}, "notes_on_the_results": {"notes": ["In the vibration at 570 cm⁻¹, with the largest move of an atom taken as 0.1 Å, the first-order changes of length include +0.04 Å for Ge–O (1.90 Å long) and −0.07 to 0.00 Å for Lu–O (2.12 to 2.42 Å long, and changing most at 2.42).", "For the three strongest lines, the sites with at least 15% of the kinetic energy are: O2 (100%) in the A1g line at 570 cm⁻¹; O2 (100%) in the T2g line at 351 cm⁻¹; O2 (75%) and O1 (25%) in the T2g line at 495 cm⁻¹. An element's sites are numbered in the structure's order.", "A separate calculation of its harmonic spectrum, by frozen waves, found no imaginary mode at its own wavevectors."]}, "run_times": {"this_property": ["r²SCAN DFPT Γ-point phonons, permittivity and Born charges with their ground state (22 atoms, 4×4×4 k-mesh, further k-points of its own for the field's response): 59 s on 16 vCPUs (AMD EPYC).", "r²SCAN DFPT Raman tensors and χ⁽²⁾ with their ground state (22 atoms, 3×3×3 k-mesh, further k-points of its own for the field's response): 70 s on 16 vCPUs (Intel Xeon).", "Together these used 34 vCPU-minutes."]}}